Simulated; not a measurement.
{"formula": "Ti6Mn5Pt", "space_group": "Immm", "property": "magnetic ground state among collinear orders", "method": {"name": "r²SCAN", "program": "dft", "known_error": "On metals of V to Ni other than oxides and halides in our tests, it told rightly whether a magnet has a net moment or is an antiferromagnet in 82 of 96, made strong magnets' net moments 14% too large on average, and gave moments to 13 of 22 that have no magnetic order. Its competing phases and elements may have used any of our builds. Put on one zero, their energies agreed within 0.13 meV per atom in nine of ten, but about one magnetic run in fifty ended in another state."}, "notes": ["The moments are spins alone, and a site's is that within a sphere whose radius is about 0.4 of its atom's shortest bond.", "A label such as Ti1 counts that element's sites, in the structure's order.", "The values with spin–orbit coupling rest on a further run, with no atom moved and the spins started along c. All the others leave it out.", "Moments that are too large can reverse the polarisation's sign, as they do in iron.", "In our tests r²SCAN made most magnetic metals' net moments too large, a few by over half. A weak moment can be several times too large, and even a large one may not be real."], "caution": "Some of these results are doubtful; see the notes after them.", "structure": {"cell": {"a": 4.298, "b": 6.046, "c": 12.695}, "sites": [["Ti", "4g", 0, 0.2391, 0], ["Ti", "8l", 0, 0.2561, 0.3289], ["Mn", "2b", 0, 0.5, 0.5], ["Mn", "4i", 0, 0, 0.1663], ["Mn", "4j", 0.5, 0, 0.3326], ["Pt", "2c", 0.5, 0.5, 0]], "relaxed_in": "r²SCAN", "starting_structure": "a guess, made by putting other elements into another crystal's structure, and relaxing or resizing it with learned potentials"}, "values": {"magnetic_order": "ferrimagnetic", "kind_of_order_is_decided_in_this_method": false, "net_moment_μB_per_formula_unit": 2.45, "magnetisation_T": 0.17, "site_moments_μB": {"Ti1": -0.59, "Ti2": -0.6, "Mn1": 1.37, "Mn2": 1.54, "Mn3": 1.48}, "spin_polarisation_at_fermi_level_percent": -74, "with_spin_orbit": {"sizes_of_spin_moments_μB": {"Ti": 0.57, "Mn": {"from": 1.23, "to": 1.49}}, "net_spin_moment_μB_per_formula_unit": 2.32}, "without_it_on_the_same_k_points": {"sizes_of_spin_moments_μB": {"Ti": 0.57, "Mn": {"from": 1.24, "to": 1.49}}, "net_spin_moment_μB_per_formula_unit": 2.3}, "list_of_orders": [{"order": "the ground state's order (spins opposed in all of the Mn3–Ti2 pairs at 2.52 Å, all of the Mn2–Ti1 pairs at 2.56 Å and all of the Mn2–Ti2 pairs at 2.60 Å)", "energy_meV_per_magnetic_atom": 0}, {"order": "spins opposed in all of the Mn2–Ti1 pairs at 2.56 Å (0.4 μB on only 1/3 of the Ti and 0.4 to 1.5 μB on Mn)", "energy_meV_per_magnetic_atom": 64}, {"order": "spins opposed in none of the Mn3–Ti2 pairs at 2.52 Å, all of the Mn2–Ti1 pairs at 2.56 Å and all of the Mn2–Ti2 pairs at 2.60 Å (0.2 to 0.4 μB on only 2/3 of the Ti and 0.4 to 1.5 μB on Mn)", "energy_meV_per_magnetic_atom": 64}]}, "ground_state": {"method": "r²SCAN", "program": "dft", "energy_above_hull_meV_per_atom": 11}, "notes_on_the_results": {"notes": ["By their coarse meshes of k-points, the list's energies can be several meV off.", "The polarisation is averaged over about 0.1 eV, and is negative since it favours the minority spin.", "The magnetic order is undecided, since the lowest states are too close to rank with confidence. The values are for one of them.", "This is the lowest state found from 90 collinear starts. The list's distances and energies, per Mn, are from rougher runs with fewer k-points, on the structure relaxed from parallel spins. With the two compared states relaxed and with the full k-points, this state lies 0.2 meV per Mn below the state whose large Mn spins are parallel. The list leaves out the state without moments, which lies at +97."]}}